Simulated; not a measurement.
{"material": "Fm-3m CaTe(100) on P2₁/c La₂SiO₅(010)", "family": "junctions of semiconductors and insulators", "design": {"substrate": "La2SiO5", "film": "CaTe", "fit": 1}, "method": "One abrupt interface between two stoichiometric slabs in vacuum, at 0 K, with the film strained to the substrate. Indices are on the axes of each space group's standard setting. Each crystal was relaxed beforehand in r²SCAN+rVV10 in VASP. The learned potential PET-MAD ranked its faces and endings, and with D3 chose the arrangement, and but for magnetic metals and some other magnets set the film's thinning and inner displacements and each slab's far face, which DFT holds as they are. r²SCAN+rVV10 in our DFT code (PAW, 480 eV, dipole correction) relaxed up to 6 Å on each side of the interface, and the same atoms of each slab alone, for up to three pairs of endings. The values are those of the pair with the highest work of separation less the cost of its two cuts, which is the potential's less what the bare slabs gain in DFT. Band edges are those of the unstrained bulk crystals in HSE06, plus any spin–orbit shift from r²SCAN in VASP, lined up by the atoms' potentials in each slab's middle, and followed to the interface along any field there.", "check_against_measurements": {"summary": "The valence offsets were compared with published measurements on 103 pairs, whatever face was measured, and the conduction offsets on 40, many of them derived from measured gaps. They were 0.91 and 0.93 eV off (root mean square). Half of the valence offsets were within 0.38 eV, but 19 missed by over 1 eV, and the worst by 3.9 eV. Sorted afterwards, those with a face that is said to be made neutral by a partly filled plane, or with a warning of a field, did no better than predicting no change, and those with a gap of over 6 eV were about 1.2 eV off. The work and the dipole are unchecked. About a fifth of the library was added after this comparison: most of its magnets, ordered alloys and semimetals, every crystal of over 24 atoms, and those with Pr, Nd or a noble gas.", "properties": {"valence offset": {"bar": "missed, with a mean error in a change of 0.92 eV, against a bar of 0.35 and 1.76 for predicting no change", "least_change_taken_as_resolved": "0.95 eV"}, "conduction offset": {"bar": "missed, with a mean error in a change of 0.70 eV, against a bar of 0.35 and 1.42 for predicting no change", "least_change_taken_as_resolved": "0.95 eV"}}}, "known_limit": "Our DFT code often warns that a k-mesh, which is shifted off Γ, lacks the crystal's symmetry. For 107 bulk crystals with that warning, the HSE06 gaps were within 0.1 eV of VASP's. Its effect on the slabs is untested.", "warnings": ["Only those faces of La₂SiO₅ that have small cells were tried, so it may have one of lower energy.", "Nothing tests how far the two crystals would react in time, or whether this interface could be grown. Other faces, endings or oxygen contents can give very different values."], "substrate": {"formula": "La2SiO5", "space_group": "P2_1/c", "lattice_lengths_A": [9.279, 7.502, 7.012], "face": "(010)", "cells_in_the_ending": 1, "outer_planes_before_relaxing": "O, La₂O₂ at 0.8 Å, SiO at 1.3 Å, O at 1.6 Å", "on_the_relaxed_bare_face": "each element's outermost atom lies at a depth of 0.0 Å for O, 0.9 Å for La and 1.2 Å for Si", "hse06_gap_eV": 6.24, "r2scan_rvv10_gap_without_spin_orbit_coupling_eV": 5.07, "spin_orbit_coupling_included": true, "bare_ionisation_energy_eV": 6.88, "bare_electron_affinity_eV": 0.64}, "film": {"formula": "CaTe", "space_group": "Fm-3m", "lattice_lengths_A": [6.36, 6.36, 6.36], "face": "(100)", "cells_in_the_ending": 1, "outer_planes_before_relaxing": "CaTe, CaTe at 3.2 Å", "on_the_relaxed_bare_face": "each element's outermost atom lies at a depth of 0.0 Å for Te and 0.2 Å for Ca", "note": "The lattice lengths are the unstrained crystal's, and the bare levels the strained film's.", "hse06_gap_eV": 2.02, "r2scan_rvv10_gap_without_spin_orbit_coupling_eV": 1.9, "spin_orbit_coupling_included": true, "bare_ionisation_energy_eV": 4.69, "bare_electron_affinity_eV": 2.66}, "fit": "6 cells of CaTe(100) on 2 of La₂SiO₅(010), with [01-1] along [100], in 123.3 Å² and 232 atoms; the film is strained by +3.2% and −1.6% in the plane and −0.1% along its normal", "values": {"valence_offset_eV": 3.01, "conduction_offset_eV": -1.21, "work_of_separation_J_per_m2": 0.63, "shortest_distance_across_A": 2.21, "interface_dipole_eV": 0.82, "alignment": "straddling (type I), with the lower conduction edge in CaTe and the higher valence edge in CaTe"}, "standard_errors": {}, "definitions": {"valence_offset_eV": "The film's valence edge less the substrate's.", "conduction_offset_eV": "The film's conduction edge less the substrate's.", "work_of_separation_J_per_m2": "The energy to part the interface into two relaxed slabs, with the film still strained.", "shortest_distance_across_A": "The shortest distance between an atom of the substrate and one of the film.", "interface_dipole_eV": "How far joining raises the film's levels against the substrate's, from where a common vacuum level puts them."}, "search": ["the learned potential PET-MAD, with D3's dispersion, relaxed 32 placings, and has a work of separation of 0.65 J/m² for this one", "La₂SiO₅ ends, before relaxing and in one cell of its face, in O, La₂O₂ at 0.8 Å, SiO at 1.3 Å, O at 1.6 Å", "CaTe ends, before relaxing and in one cell of its face, in CaTe, CaTe at 3.2 Å"], "other_endings": [], "bonding": "shortest distance across 2.21 Å (Ca–O, the film's atom first); contacts within 1.17 times their covalent radii and 0.7 Å of both atoms' shortest: Ca–O 3.2 per nm² at 2.21–2.42 Å, Te–La 4.1 per nm² at 3.23–3.99 Å, Ca–La 1.6 per nm² at 3.66–4.20 Å", "structure": {"cell_A": [[-2.962, 8.794, 0.0], [-14.023, 0.0, 0.0], [0.0, 0.0, 50.4]], "symbols": "O La O O La Si O O O O Si La O O La O O La O O La Si O O O O Si La O O La O O La O O La Si O O O O Si La O O La O O La O O La Si O O O O Si La O O La O O La O O La Si O O O O Si La O O La O O La O O La Si O O O O Si La O O La O O La O O La Si O O O O Si La O O La O O La O O La Si O O O O Si La O O La O O La O O La Si O O O O Si La O O La O O La O O La Si O O O O Si La O O La O Ca Te Ca Te Ca Te Ca Te Ca Te Ca Te Ca Te Ca Te Ca Te Ca Te Ca Te Ca Te Ca Te Ca Te Ca Te Ca Te Ca Te Ca Te Ca Te Ca Te Ca Te Ca Te Ca Te Ca Te Ca Te Ca Te Ca Te Ca Te Ca Te Ca Te Ca Te Ca Te Ca Te Ca Te Ca Te Ca Te", "substrate_atoms": 160, "positions_from_the_learned_potential_A": [[-7.29, 3.74, 6.86], [-6.09, 5.48, 7.9], [-14.21, 1.08, 7.64], [-5.99, 7.81, 7.65], [-8.11, 8.63, 7.7], [-7.39, 2.65, 8.01], [-8.26, 6.3, 8.09], [-3.75, 5.42, 8.44], [-6.21, 3.13, 9.07], [-1.72, 2.62, 9.01], [-2.46, 6.11, 9.16], [-1.85, 0.14, 9.34], [-4.22, 0.94, 9.46], [-9.67, 7.7, 9.57], [-3.92, 3.39, 9.85], [-2.1, 5.21, 10.46], [-5.68, 5.25, 10.49], [-7.49, 3.4, 11.22], [-6.06, 7.77, 11.35], [-0.67, 1.0, 11.38], [-5.44, 0.08, 11.4], [-5.89, 6.2, 11.77], [-5.29, 2.57, 11.83], [-2.82, 3.19, 12.09], [-7.14, 5.59, 12.63], [-4.66, 6.22, 12.88], [-4.1, 2.63, 12.94], [-4.57, 8.69, 13.29], [-9.31, 7.8, 13.3], [-3.9, 1.05, 13.35], [-2.47, 5.37, 13.51], [-4.34, 3.58, 14.21], [-7.84, 3.58, 14.25], [-5.97, 5.37, 14.95], [-0.39, 1.05, 15.11], [-5.81, 7.8, 15.15], [-8.07, 8.69, 15.17], [-7.6, 2.63, 15.52], [-8.17, 6.22, 15.57], [-3.64, 5.59, 15.82], [-6.34, 3.2, 16.38], [-1.8, 2.58, 16.63], [-2.37, 6.17, 16.69], [-1.9, 0.1, 17.04], [-4.17, 0.99, 17.05], [-9.58, 7.74, 17.1], [-4.0, 3.42, 17.26], [-2.13, 5.21, 17.96], [-5.64, 5.21, 18.0], [-7.51, 3.42, 18.7], [-6.07, 7.74, 18.86], [-0.66, 0.99, 18.91], [-5.41, 0.1, 18.92], [-5.88, 6.17, 19.27], [-5.31, 2.58, 19.32], [-2.83, 3.2, 19.57], [-7.14, 5.54, 20.15], [-4.69, 6.22, 20.39], [-4.08, 2.59, 20.42], [-4.51, 8.72, 20.83], [-9.36, 7.86, 20.82], [-3.89, 1.02, 20.82], [-2.48, 5.36, 21.0], [-4.34, 3.51, 21.71], [-8.4, 3.6, 22.36], [-6.03, 5.45, 22.42], [-14.32, 1.11, 22.61], [-5.72, 7.83, 22.73], [-5.1, 0.01, 22.77], [-7.55, 2.68, 23.4], [-8.22, 6.44, 23.03], [-3.74, 5.57, 23.15], [-6.19, 3.44, 23.82], [-1.64, 2.51, 24.21], [-2.6, 6.18, 24.18], [-1.84, 0.12, 24.55], [-3.95, 1.01, 24.42], [-9.6, 7.66, 24.94], [-3.86, 3.27, 24.44], [-2.83, 5.28, 25.49], [-14.3, 3.74, 6.86], [-13.11, 5.48, 7.9], [-7.19, 1.08, 7.64], [-13.0, 7.81, 7.65], [-15.13, 8.63, 7.7], [-14.4, 2.65, 8.01], [-15.27, 6.3, 8.09], [-10.76, 5.42, 8.44], [-13.22, 3.13, 9.07], [-8.73, 2.62, 9.01], [-9.47, 6.11, 9.16], [-8.86, 0.14, 9.34], [-11.23, 0.94, 9.46], [-2.66, 7.7, 9.57], [-10.93, 3.39, 9.85], [-9.12, 5.21, 10.46], [-12.69, 5.25, 10.49], [-14.5, 3.4, 11.22], [-13.08, 7.77, 11.35], [-7.68, 1.0, 11.38], [-12.45, 0.08, 11.4], [-12.9, 6.2, 11.77], [-12.31, 2.57, 11.83], [-9.83, 3.19, 12.09], [-14.15, 5.59, 12.63], [-11.68, 6.22, 12.88], [-11.11, 2.63, 12.94], [-11.58, 8.69, 13.29], [-16.33, 7.8, 13.3], [-10.91, 1.05, 13.35], [-9.48, 5.37, 13.51], [-11.35, 3.58, 14.21], [-14.85, 3.58, 14.25], [-12.98, 5.37, 14.95], [-7.41, 1.05, 15.11], [-12.82, 7.8, 15.15], [-15.08, 8.69, 15.17], [-14.61, 2.63, 15.52], [-15.18, 6.22, 15.57], [-10.65, 5.59, 15.82], [-13.35, 3.2, 16.38], [-8.82, 2.58, 16.63], [-9.38, 6.17, 16.69], [-8.91, 0.1, 17.04], [-11.18, 0.99, 17.05], [-16.59, 7.74, 17.1], [-11.01, 3.42, 17.26], [-9.14, 5.21, 17.96], [-12.65, 5.21, 18.0], [-14.52, 3.42, 18.7], [-13.09, 7.74, 18.86], [-7.67, 0.99, 18.91], [-12.42, 0.1, 18.92], [-12.89, 6.17, 19.27], [-12.32, 2.58, 19.32], [-9.84, 3.2, 19.57], [-14.16, 5.59, 20.12], [-11.68, 6.25, 20.38], [-11.11, 2.63, 20.43], [-11.59, 8.75, 20.83], [-16.31, 7.76, 20.82], [-10.93, 1.08, 20.89], [-9.51, 5.47, 21.0], [-11.31, 3.65, 21.66], [-14.87, 3.61, 21.83], [-13.07, 5.38, 22.39], [-7.39, 1.15, 22.77], [-12.82, 7.77, 22.68], [-15.13, 8.65, 22.8], [-14.47, 2.68, 23.11], [-15.25, 6.1, 23.27], [-10.71, 5.78, 23.34], [-13.12, 3.31, 23.76], [-8.42, 2.36, 24.76], [-9.36, 6.22, 24.21], [-8.88, 0.01, 24.54], [-10.88, 1.1, 24.26], [-2.77, 7.77, 24.37], [-10.65, 3.34, 24.1], [-8.97, 4.96, 25.1], [-5.18, 2.29, 43.38], [-2.35, 0.82, 43.54], [-2.35, 0.83, 40.35], [-5.18, 2.29, 40.3], [-5.18, 2.29, 37.15], [-2.35, 0.83, 37.15], [-2.35, 0.83, 33.97], [-5.18, 2.29, 33.97], [-5.27, 2.35, 30.73], [-2.43, 0.81, 30.97], [-2.44, 0.95, 28.05], [-5.18, 2.4, 27.48], [-6.66, 6.68, 43.38], [-3.83, 5.22, 43.54], [-3.83, 5.23, 40.35], [-6.66, 6.69, 40.3], [-6.67, 6.69, 37.15], [-3.84, 5.22, 37.15], [-3.84, 5.22, 33.97], [-6.67, 6.69, 33.97], [-6.67, 6.62, 30.69], [-3.83, 5.24, 30.8], [-3.62, 5.34, 27.6], [-6.44, 6.83, 27.27], [-10.84, 5.22, 43.38], [-8.01, 3.75, 43.54], [-8.01, 3.76, 40.35], [-10.84, 5.22, 40.3], [-10.85, 5.22, 37.15], [-8.02, 3.76, 37.15], [-8.02, 3.76, 33.97], [-10.85, 5.22, 33.97], [-10.82, 5.22, 30.72], [-8.04, 3.77, 30.69], [-8.02, 3.77, 26.72], [-11.06, 5.14, 27.5], [-9.36, 0.82, 43.38], [-9.49, 8.15, 43.54], [-9.49, 8.16, 40.35], [-9.36, 0.83, 40.3], [-9.37, 0.83, 37.15], [-9.5, 8.15, 37.15], [-9.5, 8.15, 33.97], [-9.37, 0.83, 33.97], [-9.28, 0.83, 30.79], [-9.45, 8.14, 30.65], [-9.34, 7.96, 27.3], [-9.37, 0.64, 27.65], [-15.02, 3.75, 43.38], [-12.19, 2.29, 43.54], [-12.19, 2.29, 40.35], [-15.02, 3.76, 40.3], [-15.03, 3.76, 37.15], [-12.2, 2.29, 37.15], [-12.2, 2.29, 33.97], [-15.03, 3.76, 33.97], [-15.02, 3.75, 30.84], [-12.15, 2.28, 30.9], [-12.21, 2.24, 27.87], [-14.98, 3.63, 27.74], [-16.5, 8.15, 43.38], [-13.68, 6.68, 43.54], [-13.67, 6.69, 40.35], [-16.5, 8.15, 40.3], [-16.51, 8.15, 37.15], [-13.68, 6.69, 37.15], [-13.68, 6.69, 33.97], [-16.51, 8.15, 33.97], [-16.53, 8.17, 30.83], [-13.68, 6.69, 30.89], [-13.83, 6.57, 27.88], [-16.57, 8.3, 27.7]], "relaxed_positions_A": [[-7.29, 3.74, 6.86], [-6.09, 5.48, 7.9], [-14.21, 1.08, 7.64], [-5.99, 7.81, 7.65], [-8.11, 8.63, 7.7], [-7.39, 2.65, 8.01], [-8.26, 6.3, 8.09], [-3.75, 5.42, 8.44], [-6.21, 3.13, 9.07], [-1.72, 2.62, 9.01], [-2.46, 6.11, 9.16], [-1.85, 0.14, 9.34], [-4.22, 0.94, 9.46], [-9.67, 7.7, 9.57], [-3.92, 3.39, 9.85], [-2.1, 5.21, 10.46], [-5.68, 5.25, 10.49], [-7.49, 3.4, 11.22], [-6.06, 7.77, 11.35], [-0.67, 1.0, 11.38], [-5.44, 0.08, 11.4], [-5.89, 6.2, 11.77], [-5.29, 2.57, 11.83], [-2.82, 3.19, 12.09], [-7.14, 5.59, 12.63], [-4.66, 6.22, 12.88], [-4.1, 2.63, 12.94], [-4.57, 8.69, 13.29], [-9.31, 7.8, 13.3], [-3.9, 1.05, 13.35], [-2.47, 5.37, 13.51], [-4.34, 3.58, 14.21], [-7.84, 3.58, 14.25], [-5.97, 5.37, 14.95], [-0.39, 1.05, 15.11], [-5.81, 7.8, 15.15], [-8.07, 8.69, 15.17], [-7.6, 2.63, 15.52], [-8.17, 6.22, 15.57], [-3.64, 5.59, 15.82], [-6.34, 3.2, 16.38], [-1.8, 2.58, 16.63], [-2.37, 6.17, 16.69], [-1.9, 0.1, 17.04], [-4.17, 0.99, 17.05], [-9.58, 7.74, 17.1], [-4.0, 3.42, 17.26], [-2.13, 5.21, 17.96], [-5.64, 5.21, 18.0], [-7.51, 3.42, 18.7], [-6.07, 7.74, 18.86], [-0.66, 0.99, 18.91], [-5.41, 0.1, 18.92], [-5.88, 6.17, 19.27], [-5.31, 2.58, 19.32], [-2.83, 3.2, 19.57], [-7.14, 5.52, 20.14], [-4.69, 6.22, 20.39], [-4.09, 2.6, 20.43], [-4.52, 8.71, 20.84], [-9.36, 7.87, 20.8], [-3.89, 1.02, 20.83], [-2.49, 5.35, 21.02], [-4.33, 3.52, 21.71], [-8.34, 3.63, 22.29], [-6.05, 5.44, 22.42], [-14.31, 1.12, 22.58], [-5.74, 7.83, 22.73], [-5.12, -0.0, 22.77], [-7.56, 2.68, 23.36], [-8.24, 6.43, 23.02], [-3.75, 5.58, 23.16], [-6.2, 3.43, 23.82], [-1.66, 2.52, 24.17], [-2.61, 6.19, 24.19], [-1.86, 0.13, 24.55], [-3.97, 1.03, 24.39], [-9.61, 7.66, 24.93], [-3.87, 3.28, 24.45], [-2.82, 5.29, 25.5], [-14.3, 3.74, 6.86], [-13.11, 5.48, 7.9], [-7.19, 1.08, 7.64], [-13.0, 7.81, 7.65], [-15.13, 8.63, 7.7], [-14.4, 2.65, 8.01], [-15.27, 6.3, 8.09], [-10.76, 5.42, 8.44], [-13.22, 3.13, 9.07], [-8.73, 2.62, 9.01], [-9.47, 6.11, 9.16], [-8.86, 0.14, 9.34], [-11.23, 0.94, 9.46], [-2.66, 7.7, 9.57], [-10.93, 3.39, 9.85], [-9.12, 5.21, 10.46], [-12.69, 5.25, 10.49], [-14.5, 3.4, 11.22], [-13.08, 7.77, 11.35], [-7.68, 1.0, 11.38], [-12.45, 0.08, 11.4], [-12.9, 6.2, 11.77], [-12.31, 2.57, 11.83], [-9.83, 3.19, 12.09], [-14.15, 5.59, 12.63], [-11.68, 6.22, 12.88], [-11.11, 2.63, 12.94], [-11.58, 8.69, 13.29], [-16.33, 7.8, 13.3], [-10.91, 1.05, 13.35], [-9.48, 5.37, 13.51], [-11.35, 3.58, 14.21], [-14.85, 3.58, 14.25], [-12.98, 5.37, 14.95], [-7.41, 1.05, 15.11], [-12.82, 7.8, 15.15], [-15.08, 8.69, 15.17], [-14.61, 2.63, 15.52], [-15.18, 6.22, 15.57], [-10.65, 5.59, 15.82], [-13.35, 3.2, 16.38], [-8.82, 2.58, 16.63], [-9.38, 6.17, 16.69], [-8.91, 0.1, 17.04], [-11.18, 0.99, 17.05], [-16.59, 7.74, 17.1], [-11.01, 3.42, 17.26], [-9.14, 5.21, 17.96], [-12.65, 5.21, 18.0], [-14.52, 3.42, 18.7], [-13.09, 7.74, 18.86], [-7.67, 0.99, 18.91], [-12.42, 0.1, 18.92], [-12.89, 6.17, 19.27], [-12.32, 2.58, 19.32], [-9.84, 3.2, 19.57], [-14.16, 5.58, 20.12], [-11.69, 6.24, 20.38], [-11.1, 2.63, 20.43], [-11.59, 8.74, 20.83], [-16.31, 7.77, 20.81], [-10.93, 1.07, 20.88], [-9.52, 5.46, 21.01], [-11.31, 3.64, 21.67], [-14.86, 3.62, 21.79], [-13.07, 5.38, 22.38], [-7.39, 1.15, 22.75], [-12.82, 7.77, 22.7], [-15.14, 8.65, 22.81], [-14.49, 2.69, 23.08], [-15.25, 6.1, 23.28], [-10.72, 5.77, 23.34], [-13.14, 3.33, 23.75], [-8.44, 2.37, 24.72], [-9.38, 6.21, 24.2], [-8.89, 0.02, 24.55], [-10.9, 1.11, 24.25], [-2.79, 7.78, 24.37], [-10.7, 3.34, 24.15], [-8.97, 4.95, 25.09], [-5.14, 2.26, 43.43], [-2.31, 0.79, 43.59], [-2.3, 0.8, 40.39], [-5.14, 2.27, 40.34], [-5.14, 2.27, 37.19], [-2.31, 0.8, 37.19], [-2.31, 0.8, 34.02], [-5.14, 2.27, 34.02], [-5.23, 2.32, 30.78], [-2.38, 0.79, 31.0], [-2.37, 0.92, 28.09], [-5.13, 2.38, 27.5], [-6.62, 6.66, 43.43], [-3.79, 5.19, 43.59], [-3.79, 5.2, 40.39], [-6.62, 6.66, 40.34], [-6.62, 6.66, 37.19], [-3.79, 5.2, 37.19], [-3.79, 5.2, 34.02], [-6.62, 6.66, 34.02], [-6.64, 6.6, 30.77], [-3.8, 5.22, 30.83], [-3.57, 5.33, 27.63], [-6.38, 6.83, 27.15], [-10.8, 5.19, 43.43], [-7.97, 3.73, 43.59], [-7.97, 3.73, 40.39], [-10.8, 5.2, 40.34], [-10.81, 5.2, 37.19], [-7.97, 3.73, 37.19], [-7.97, 3.73, 34.02], [-10.81, 5.2, 34.02], [-10.78, 5.2, 30.78], [-8.0, 3.75, 30.73], [-7.97, 3.76, 26.64], [-11.02, 5.11, 27.52], [-9.32, 0.8, 43.43], [-9.45, 8.12, 43.59], [-9.45, 8.13, 40.39], [-9.32, 0.8, 40.34], [-9.32, 0.8, 37.19], [-9.46, 8.13, 37.19], [-9.46, 8.13, 34.02], [-9.32, 0.8, 34.02], [-9.25, 0.81, 30.85], [-9.41, 8.11, 30.67], [-9.29, 7.97, 27.28], [-9.32, 0.63, 27.69], [-14.98, 3.73, 43.43], [-12.15, 2.26, 43.59], [-12.15, 2.27, 40.39], [-14.98, 3.73, 40.34], [-14.99, 3.73, 37.19], [-12.16, 2.27, 37.19], [-12.16, 2.27, 34.02], [-14.99, 3.73, 34.02], [-14.99, 3.73, 30.89], [-12.12, 2.26, 30.94], [-12.16, 2.22, 27.92], [-14.93, 3.62, 27.77], [-16.46, 8.13, 43.43], [-13.63, 6.66, 43.59], [-13.63, 6.67, 40.39], [-16.46, 8.13, 40.34], [-16.47, 8.13, 37.19], [-13.64, 6.66, 37.19], [-13.64, 6.66, 34.02], [-16.47, 8.13, 34.02], [-16.48, 8.14, 30.89], [-13.64, 6.67, 30.92], [-13.77, 6.56, 27.92], [-16.51, 8.28, 27.73]], "largest_force_eV_per_A": 0.066}, "run_times": ["structure search with the learned potential PET-MAD and D3 (232 atoms): 599 s on 16 vCPUs (AMD EPYC).", "r²SCAN+rVV10 potentials and edges of a bulk crystal in our DFT code, 2 runs (2 to 32 atoms): 4 to 19 s each on 16 vCPUs (AMD EPYC, Intel Xeon).", "HSE06 band edges of a bulk crystal in our DFT code (32 atoms): 12 s on 60 vCPUs (AMD EPYC).", "HSE06 band edges of a bulk crystal in our DFT code (2 atoms): 4 s on 16 vCPUs (AMD EPYC).", "r²SCAN+rVV10 relaxation of a slab in our DFT code, 3 runs (72 to 232 atoms): 117 to 1,128 s each on 16 vCPUs (Intel Xeon).", "r²SCAN+rVV10 single point of a slab in our DFT code, 3 runs (72 to 232 atoms): 136 to 674 s each on 16 vCPUs (Intel Xeon)."]}